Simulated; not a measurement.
{"material": "amorphous Al₄₃Si₂₉Ta₂₈ oxide", "family": "silicate, aluminate and oxynitride glasses", "design": {"Al": 43, "Mg": 0, "Sr": 0, "La": 0, "Y": 0, "Sc": 0, "Ta": 28, "Ti": 0, "nitrogen": 0}, "nominal_atomic_percent": {"Al": 14.7, "Si": 9.91, "Ta": 9.57, "O": 65.81}, "method": "One small cell of this glass, which a learned potential quenched from the melt. r²SCAN in the DFT code relaxed the atoms without spin, in a cell whose volume the potential had set, and HSE06 was run on the result. A gap lies between a cell's highest filled and lowest empty levels at Γ, so tail and defect states count. The formation energy is from the elements' crystals and O₂ and N₂ molecules, with no correction. The quench is many orders of magnitude faster than any real melt's, and the glass has no hydrogen or pores, so a deposited film may be denser or lighter. This composition may crystallise or unmix when it is really melted.", "check_against_measurements": "None of these values has been checked against measurements.", "atoms_in_the_cell": {"Al": 12, "O": 54, "Si": 8, "Ta": 8}, "shows_crystalline_order": false, "formation_energy_ev_per_atom": -2.988, "r2scan_gap_ev": 3.537, "hse06_gap_ev": 4.681, "relaxation": {"converged": true, "steps": 7, "energy_change_ev": -0.193, "largest_force_left_ev_per_angstrom": 0.049}, "structure_from_the_learned_potential": {"cubic_cell_side_angstrom": 10.558, "positions_angstrom": {"Al": [[9.32, 9.269, 3.607], [4.212, 6.169, 2.051], [3.993, 9.824, 5.881], [0.519, 5.569, 6.164], [3.253, 9.235, 1.179], [0.885, 1.759, 4.488], [3.737, 5.72, 9.668], [7.278, 7.379, 9.928], [9.827, 8.681, 8.644], [8.641, 6.729, 1.902], [6.545, 4.797, 0.107], [0.698, 0.364, 1.703]], "O": [[8.456, 7.554, 8.486], [5.462, 6.751, 3.179], [2.114, 5.724, 10.388], [3.745, 9.725, 10.091], [3.955, 0.796, 4.918], [4.877, 5.507, 0.535], [1.62, 0.008, 8.459], [8.081, 8.37, 0.702], [4.854, 2.023, 2.188], [7.782, 2.069, 5.845], [1.429, 0.523, 3.327], [8.462, 10.511, 4.443], [7.712, 3.504, 1.043], [9.425, 9.984, 9.774], [1.105, 1.192, 6.085], [9.989, 1.49, 8.019], [6.84, 4.554, 6.308], [7.358, 1.999, 3.216], [6.123, 2.566, 7.801], [0.736, 4.372, 7.455], [2.368, 9.265, 5.702], [7.44, 6.161, 0.751], [7.444, 0.445, 0.813], [3.306, 5.094, 3.029], [1.476, 9.317, 1.005], [5.99, 8.468, 9.512], [10.23, 1.864, 1.409], [10.339, 7.001, 1.437], [0.067, 8.65, 4.512], [1.434, 2.462, 9.423], [9.344, 5.833, 6.357], [9.817, 2.276, 4.147], [3.773, 7.296, 8.917], [1.157, 4.943, 4.702], [9.014, 5.083, 2.583], [9.996, 4.149, 10.287], [1.074, 7.146, 6.512], [4.009, 10.004, 2.505], [10.465, 9.474, 7.055], [6.88, 7.137, 6.026], [9.655, 9.961, 1.962], [1.01, 4.213, 2.15], [2.357, 1.102, 1.068], [5.795, 3.113, 10.346], [8.138, 7.905, 3.327], [4.182, 4.349, 8.68], [4.454, 9.543, 7.541], [8.544, 3.701, 7.932], [5.308, 9.111, 4.883], [6.852, 5.666, 9.018], [2.277, 2.776, 3.894], [4.097, 1.699, 8.992], [0.565, 7.801, 9.36], [3.172, 7.501, 1.447]], "Si": [[7.346, 3.141, 6.943], [4.525, 8.728, 8.915], [0.503, 0.477, 7.364], [8.646, 9.864, 0.612], [1.969, 4.368, 3.466], [5.025, 3.017, 8.885], [8.379, 1.558, 4.431], [0.951, 8.569, 5.84]], "Ta": [[6.63, 2.015, 1.485], [7.769, 5.966, 7.254], [9.836, 3.713, 1.577], [1.272, 7.3, 0.421], [10.418, 3.3, 8.63], [6.421, 7.794, 4.337], [2.574, 0.999, 9.734], [3.447, 1.098, 3.182]]}}, "structure_relaxed_by_dft": {"cubic_cell_side_angstrom": 10.558, "positions_angstrom": {"Al": [[9.348, 9.26, 3.628], [4.172, 6.176, 2.03], [4.014, 9.785, 5.872], [0.508, 5.568, 6.203], [3.223, 9.255, 1.138], [0.885, 1.774, 4.429], [3.71, 5.711, 9.668], [7.277, 7.376, 9.941], [9.819, 8.676, 8.653], [8.647, 6.722, 1.903], [6.535, 4.804, 0.11], [0.693, 0.362, 1.67]], "O": [[8.456, 7.544, 8.503], [5.463, 6.705, 3.173], [2.1, 5.7, 10.424], [3.729, 9.752, 10.057], [3.977, 0.757, 4.878], [4.865, 5.494, 0.539], [1.628, 0.083, 8.42], [8.076, 8.377, 0.717], [4.857, 2.053, 2.193], [7.847, 2.104, 5.829], [1.445, 0.519, 3.298], [8.595, 10.527, 4.52], [7.679, 3.52, 1.143], [9.429, 9.988, 9.784], [1.012, 1.169, 6.016], [10.002, 1.531, 8.023], [6.841, 4.555, 6.307], [7.373, 1.871, 3.215], [6.13, 2.545, 7.76], [0.699, 4.384, 7.522], [2.375, 9.258, 5.704], [7.433, 6.161, 0.76], [7.433, 0.453, 0.786], [3.256, 5.139, 3.038], [1.449, 9.322, 0.978], [5.982, 8.452, 9.534], [10.238, 1.852, 1.358], [10.355, 6.995, 1.441], [0.084, 8.598, 4.518], [1.451, 2.509, 9.436], [9.332, 5.854, 6.383], [9.827, 2.331, 4.059], [3.731, 7.306, 8.96], [1.145, 4.92, 4.748], [9.016, 5.108, 2.612], [9.939, 4.213, 10.334], [1.095, 7.138, 6.544], [3.985, 10.014, 2.476], [10.475, 9.476, 7.065], [6.814, 7.103, 6.046], [9.639, 9.966, 1.976], [0.978, 4.17, 2.201], [2.365, 1.099, 1.032], [5.863, 3.1, 10.305], [8.121, 7.926, 3.355], [4.214, 4.358, 8.667], [4.493, 9.506, 7.517], [8.549, 3.723, 7.931], [5.325, 9.067, 4.829], [6.845, 5.647, 9.022], [2.298, 2.776, 3.886], [4.112, 1.726, 8.974], [0.572, 7.797, 9.354], [3.181, 7.525, 1.401]], "Si": [[7.36, 3.156, 6.928], [4.522, 8.715, 8.922], [0.48, 0.494, 7.338], [8.641, 9.872, 0.621], [1.955, 4.366, 3.497], [5.064, 3.031, 8.87], [8.438, 1.562, 4.428], [0.963, 8.554, 5.857]], "Ta": [[6.64, 2.007, 1.503], [7.75, 5.957, 7.271], [9.823, 3.72, 1.609], [1.272, 7.295, 0.408], [10.398, 3.312, 8.692], [6.417, 7.727, 4.334], [2.591, 1.04, 9.713], [3.456, 1.088, 3.163]]}}, "run_times": ["a learned potential's quench at 7 K/ps in LAMMPS, 4 melts to a run, 4 runs (398 to 403 atoms): 3,823 to 4,109 s each on 4 vCPUs (AMD EPYC).", "a learned potential's quench of 6 small cells in LAMMPS (82 atoms): 239 s on 4 vCPUs (AMD EPYC).", "r²SCAN relaxation, 6 runs (82 atoms): 24 to 97 s each on 16 vCPUs (AMD EPYC, Intel Xeon).", "r²SCAN single point, 6 runs (82 atoms): 6 to 18 s each on 16 vCPUs (AMD EPYC, Intel Xeon).", "HSE06 single point, 6 runs (82 atoms): 15 to 27 s each on 16 vCPUs (AMD EPYC, Intel Xeon)."]}